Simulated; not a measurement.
{"material": "P4/mbm Nb₃Si₂(100) on I-42d CdGeAs₂(110)", "family": "metals on semiconductors and insulators", "design": {"substrate": "CdGeAs2", "film": "Nb3Si2", "fit": 1}, "method": "One abrupt interface between two stoichiometric slabs in vacuum, at 0 K, with the film strained to the substrate. Indices are on the axes of each space group's standard setting. Each crystal was relaxed beforehand in r²SCAN+rVV10 in VASP. The learned potential PET-MAD ranked its faces and endings, and with D3 chose the arrangement, and but for magnetic metals and some other magnets set the film's thinning and inner displacements and each slab's far face, which DFT holds as they are. r²SCAN+rVV10 in our DFT code (PAW, 480 eV, dipole correction) relaxed up to 6 Å on each side of the interface, and the same atoms of each slab alone, for up to three pairs of endings. The values are those of the pair with the highest work of separation less the cost of its two cuts, which is the potential's less what the bare slabs gain in DFT. Band edges are those of the unstrained bulk crystals in HSE06, plus any spin–orbit shift from r²SCAN in VASP, lined up by the atoms' potentials in each slab's middle, and followed to the interface along any field there.", "check_against_measurements": {"summary": "The barriers were compared with published measurements on 249 pairs, whatever face was measured and with a pair's two barriers related by its measured gap, and were 0.45 eV off for electrons and 0.53 for holes (root mean square), with the largest misses on wide gaps. Their differences between two substrates under one metal beat predicting none, though for electrons only narrowly without the gaps of over 5 eV, but those between two metals on one substrate didn't: they were 0.44 eV off against 0.38, though 70% of those measured at 0.2 eV or more had the right sign. The works were compared with those of 62 pairs, mostly from liquid drops on ceramics or glass and then raised by 28% (the median by which the solid metals' calculated surface energies exceed their liquids' measured surface tensions), and were 0.76 J/m² too high on average, most of all on nitrides, SiC and diamond, and their differences were worse than predicting none (1.04 against 0.54 J/m²). The dipole is unchecked. Where two metals' barriers were calculated to differ by 0.65 eV or more, the measured difference was typically a third of that, so a ranking of metals is the calculation's, and may not hold in real contacts. The 25 electron barriers that were calculated at 0.6 eV or less, with 1.5 eV or more for holes, were 0.5 eV too low on average. About a fifth of the library was added after this comparison: most of its magnets, ordered alloys and semimetals, every crystal of over 24 atoms, and those with Pr, Nd or a noble gas. Eleven electron barriers with those metals, seven of them Cr's, were then 0.77 eV off, or 0.43 without Cr on BN, which was 2.2 eV too low. Three more were stopped unfinished.", "properties": {"electron barrier": {"bar": "missed, with an error in a change of substrate of 0.63 eV, against a bar of 0.40 and 1.31 for predicting no change", "least_change_taken_as_resolved": "0.65 eV"}, "hole barrier": {"bar": "missed, with an error in a change of substrate of 0.80 eV, against a bar of 0.40 and 1.71 for predicting no change", "least_change_taken_as_resolved": "0.8 eV"}}, "failed": {"a barrier's change between two metals on one substrate": "an error of 0.44 eV, against a bar of 0.40 and 0.38 for predicting no change", "work of separation": "an error in a change of 1.04 J/m², against a bar of 0.45 and 0.54 for predicting no change"}}, "known_limit": "Against measurements of liquid metals on crystals with a gap, this method's works of separation did worse than predicting no change. They are those of ideal, clean faces, and can be many times the measured ones, above all on diamond, SiC and nitrides. Our DFT code often warns that a k-mesh, which is shifted off Γ, lacks the crystal's symmetry. For 107 bulk crystals with that warning, the HSE06 gaps were within 0.1 eV of VASP's. Its effect on the slabs is untested.", "warnings": ["Nothing tests how far the two crystals would react in time, or whether this interface could be grown. Other faces, endings or oxygen contents can give very different values."], "caution": "Some of these results are doubtful; see the notes after them.", "substrate": {"formula": "CdGeAs2", "space_group": "I-42d", "lattice_lengths_A": [5.96, 5.96, 11.266], "face": "(110)", "cells_in_the_ending": 1, "outer_planes_before_relaxing": "CdGeAs₂, CdGeAs₂ at 2.2 Å", "on_the_relaxed_bare_face": "each element's outermost atom lies at a depth of 0.0 Å for As, 0.9 Å for Cd and 1.0 Å for Ge", "hse06_gap_eV": 0.45, "r2scan_rvv10_gap_without_spin_orbit_coupling_eV": 0.15, "spin_orbit_coupling_included": true, "bare_ionisation_energy_eV": 5.08, "bare_electron_affinity_eV": 4.62}, "film": {"formula": "Nb3Si2", "space_group": "P4/mbm", "lattice_lengths_A": [6.72, 6.72, 3.497], "face": "(100)", "cells_in_the_ending": 1, "outer_planes_before_relaxing": "Nb, NbSi at 1.0 Å, NbSi at 2.4 Å", "on_the_relaxed_bare_face": "each element's outermost atom lies at a depth of 0.0 Å for Nb and 0.5 Å for Si", "note": "The lattice lengths are the unstrained crystal's, and the bare levels the strained film's.", "bare_work_function_eV": 3.42}, "fit": "4 cells of Nb₃Si₂(100) on 2 of CdGeAs₂(110), with [001] along [1-11], in 95.0 Å² and 168 atoms; the film is strained by +2.2% and −1.2% in the plane and −0.2% along its normal", "values": {"electron_barrier_eV": 0.2, "hole_barrier_eV": 0.25, "work_of_separation_J_per_m2": 2.39, "shortest_distance_across_A": 2.42, "interface_dipole_eV": -1.41}, "standard_errors": {"electron_barrier_eV": 0.2, "hole_barrier_eV": 0.2, "interface_dipole_eV": 0.2}, "definitions": {"electron_barrier_eV": "The substrate's conduction edge less the Fermi level.", "hole_barrier_eV": "The Fermi level less the substrate's valence edge.", "work_of_separation_J_per_m2": "The energy to part the interface into two relaxed slabs, with the film still strained.", "shortest_distance_across_A": "The shortest distance between an atom of the substrate and one of the film.", "interface_dipole_eV": "How far joining raises the film's levels against the substrate's, from where a common vacuum level puts them.", "standard_errors": "Rough allowances for tied endings, a field in a slab, charge in r²SCAN's bands or a semimetal's gap on the k-mesh. They aren't statistical, and leave out the method's own error."}, "search": ["the learned potential PET-MAD, with D3's dispersion, relaxed 48 placings of 3 pairs of endings, and has a work of separation of 2.53 J/m² for this one", "CdGeAs₂ ends, before relaxing and in one cell of its face, in CdGeAs₂, CdGeAs₂ at 2.2 Å", "Nb₃Si₂ ends, before relaxing and in one cell of its face, in Nb, NbSi at 1.0 Å, NbSi at 2.4 Å"], "other_endings": ["in the same DFT with Nb₃Si₂ ending in NbSi, Nb at 1.2 Å, NbSi at 2.2 Å, which ranks 0.15 J/m² behind: electron barrier −0.05 eV, hole barrier 0.50 eV, dipole −0.22 eV and work of separation 2.38 J/m², with a bare work function of 4.35 eV for Nb₃Si₂ and Si–As nearest across (its joined cell's furthest atom, of As, moved 1.35 Å; less sure, for charge in r²SCAN's own bands, a negative barrier, a rearranged joined cell and the start of a reaction or of mixing)", "in the same DFT with Nb₃Si₂ ending in NbSi, NbSi at 1.5 Å, Nb at 2.5 Å, which ranks 0.78 J/m² behind: electron barrier −0.10 eV, hole barrier 0.56 eV, dipole −0.08 eV and work of separation 1.60 J/m², with a bare work function of 4.44 eV for Nb₃Si₂ and Si–As nearest across (its joined cell's furthest atom, of As, moved 1.29 Å; less sure, for charge in r²SCAN's own bands, a negative barrier and a rearranged joined cell)"], "bonding": "shortest distance across 2.42 Å (Si–Ge, the film's atom first); contacts within 1.17 times their covalent radii and 0.7 Å of both atoms' shortest: Si–Ge 2.1 per nm² at 2.42–2.45 Å, Nb–As 9.5 per nm² at 2.55–2.77 Å, Nb–Ge 5.3 per nm² at 2.56–3.08 Å, Nb–Cd 4.2 per nm² at 2.91–3.15 Å", "structure": {"cell_A": [[7.035, 0.0, 0.0], [3.064, 13.498, 0.0], [0.0, 0.0, 50.4]], "symbols": "As Cd Ge As As Cd Ge As As Cd Ge As As Cd Ge As As Cd Ge As As Cd Ge As As Cd Ge As As Cd Ge As As Cd Ge As As Cd Ge As As Cd Ge As As Cd Ge As As Cd Ge As As Cd Ge As As Cd Ge As As Cd Ge As As Cd Ge As As Cd Ge As As Cd Ge As As Cd Ge As As Cd Ge As As Cd Ge As Si Nb Nb Si Nb Si Nb Nb Si Nb Si Nb Nb Si Nb Si Nb Nb Si Nb Si Nb Nb Si Nb Si Nb Nb Si Nb Si Nb Nb Si Nb Si Nb Nb Si Nb Si Nb Nb Si Nb Si Nb Nb Si Nb Si Nb Nb Si Nb Si Nb Nb Si Nb Si Nb Nb Si Nb Si Nb Nb Si Nb Si Nb Nb Si Nb Si Nb Nb Si Nb", "substrate_atoms": 88, "positions_from_the_learned_potential_A": [[2.6, 6.12, 7.35], [2.2, 3.68, 8.23], [6.55, 0.16, 8.28], [6.84, 2.53, 7.77], [6.13, 5.86, 9.78], [6.67, 13.47, 9.8], [6.01, 3.42, 9.89], [3.71, 2.6, 10.07], [7.2, 2.64, 11.9], [0.01, 0.01, 12.03], [2.5, 3.36, 12.03], [2.59, 5.81, 12.12], [3.58, 2.43, 14.01], [6.04, 3.37, 14.13], [3.52, 0.0, 14.13], [6.25, 6.0, 14.25], [2.73, 6.0, 16.11], [2.52, 3.37, 16.23], [7.03, 0.0, 16.23], [7.1, 2.43, 16.35], [6.1, 5.81, 18.22], [3.52, 0.0, 18.34], [6.04, 3.37, 18.34], [3.72, 2.63, 18.46], [7.24, 2.63, 20.33], [7.03, 0.0, 20.45], [2.52, 3.37, 20.45], [2.59, 5.81, 20.57], [3.58, 2.43, 22.43], [6.04, 3.37, 22.55], [3.52, 0.0, 22.55], [6.25, 6.0, 22.68], [2.69, 6.01, 24.57], [2.57, 3.39, 24.65], [0.06, 0.07, 24.66], [7.14, 2.51, 24.74], [5.97, 5.95, 26.66], [6.86, 13.15, 26.93], [6.01, 3.46, 26.67], [3.83, 2.36, 26.71], [7.35, 2.89, 28.63], [0.8, 0.25, 28.96], [2.76, 3.32, 28.61], [1.54, 6.04, 29.25], [7.64, 12.87, 7.35], [7.25, 10.42, 8.23], [4.57, 6.91, 8.28], [4.85, 9.28, 7.77], [4.15, 12.61, 9.78], [1.62, 6.72, 9.8], [4.02, 10.17, 9.89], [8.76, 9.35, 10.07], [5.22, 9.39, 11.9], [5.06, 6.76, 12.03], [7.55, 10.11, 12.03], [7.64, 12.56, 12.12], [8.63, 9.18, 14.01], [4.06, 10.12, 14.13], [8.57, 6.75, 14.13], [4.26, 12.75, 14.25], [7.78, 12.75, 16.11], [7.57, 10.12, 16.23], [5.05, 6.75, 16.23], [5.11, 9.18, 16.35], [4.12, 12.56, 18.22], [8.57, 6.75, 18.34], [4.06, 10.12, 18.34], [8.77, 9.38, 18.46], [5.26, 9.38, 20.33], [5.05, 6.75, 20.45], [7.57, 10.12, 20.45], [7.64, 12.56, 20.57], [8.63, 9.18, 22.43], [4.06, 10.12, 22.55], [8.57, 6.75, 22.55], [4.26, 12.75, 22.68], [7.87, 12.7, 24.52], [7.55, 10.05, 24.69], [4.99, 6.82, 24.62], [5.05, 9.25, 24.82], [4.24, 12.6, 26.6], [8.47, 6.97, 26.68], [3.82, 10.18, 26.76], [8.54, 9.54, 27.09], [4.75, 9.86, 28.99], [4.96, 6.87, 28.99], [8.31, 9.38, 29.81], [8.19, 12.82, 29.27], [6.64, 7.16, 43.05], [8.35, 8.98, 42.48], [1.42, 5.84, 41.62], [6.54, 10.57, 41.45], [6.62, 8.03, 40.49], [6.7, 5.5, 39.68], [8.3, 10.26, 39.32], [8.41, 6.86, 38.3], [6.58, 8.88, 38.02], [6.73, 4.66, 37.17], [6.65, 7.19, 36.31], [8.34, 9.2, 36.01], [1.42, 5.81, 35.0], [6.54, 10.58, 34.67], [6.62, 8.06, 33.86], [6.75, 5.52, 32.97], [8.29, 10.24, 32.72], [8.41, 7.05, 31.71], [6.45, 8.85, 31.29], [6.74, 4.7, 30.51], [3.12, 7.16, 43.05], [4.83, 8.98, 42.48], [4.94, 5.84, 41.62], [3.03, 10.57, 41.45], [3.1, 8.03, 40.49], [3.18, 5.5, 39.68], [4.78, 10.26, 39.32], [4.89, 6.86, 38.3], [3.06, 8.88, 38.02], [3.21, 4.66, 37.17], [3.14, 7.19, 36.31], [4.83, 9.2, 36.01], [4.95, 5.8, 35.0], [3.01, 10.58, 34.67], [3.09, 8.07, 33.86], [3.12, 5.55, 33.03], [4.77, 10.27, 32.73], [4.9, 6.89, 31.89], [3.21, 8.84, 31.25], [3.31, 4.78, 30.61], [6.86, 0.41, 43.05], [1.54, 2.23, 42.48], [4.71, 12.59, 41.62], [6.77, 3.82, 41.45], [6.84, 1.28, 40.49], [2.95, 12.25, 39.68], [1.49, 3.51, 39.32], [1.6, 0.11, 38.3], [6.8, 2.13, 38.02], [2.98, 11.41, 37.17], [6.88, 0.44, 36.31], [1.54, 2.45, 36.01], [4.71, 12.57, 34.98], [6.76, 3.8, 34.65], [6.86, 1.29, 33.82], [2.9, 12.27, 32.93], [1.49, 3.52, 32.64], [1.6, 0.16, 31.79], [6.85, 2.1, 31.2], [3.01, 11.34, 30.46], [3.35, 0.41, 43.05], [5.06, 2.23, 42.48], [8.23, 12.59, 41.62], [3.25, 3.82, 41.45], [3.33, 1.28, 40.49], [6.47, 12.25, 39.68], [5.01, 3.51, 39.32], [5.12, 0.11, 38.3], [3.29, 2.13, 38.02], [6.5, 11.41, 37.17], [3.36, 0.44, 36.31], [5.05, 2.45, 36.01], [8.23, 12.57, 34.97], [3.26, 3.8, 34.66], [3.32, 1.3, 33.8], [6.49, 12.26, 32.92], [5.01, 3.48, 32.62], [5.09, 0.25, 31.72], [3.24, 2.12, 31.12], [6.42, 11.35, 30.42]], "relaxed_positions_A": [[2.6, 6.12, 7.35], [2.2, 3.68, 8.23], [6.55, 0.16, 8.28], [6.84, 2.53, 7.77], [6.13, 5.86, 9.78], [6.67, 13.47, 9.8], [6.01, 3.42, 9.89], [3.71, 2.6, 10.07], [7.2, 2.64, 11.9], [0.01, 0.01, 12.03], [2.5, 3.36, 12.03], [2.59, 5.81, 12.12], [3.58, 2.43, 14.01], [6.04, 3.37, 14.13], [3.52, 0.0, 14.13], [6.25, 6.0, 14.25], [2.73, 6.0, 16.11], [2.52, 3.37, 16.23], [7.03, 0.0, 16.23], [7.1, 2.43, 16.35], [6.1, 5.81, 18.22], [3.52, 0.0, 18.34], [6.04, 3.37, 18.34], [3.72, 2.63, 18.46], [7.24, 2.63, 20.33], [7.03, 0.0, 20.45], [2.52, 3.37, 20.45], [2.59, 5.81, 20.57], [3.58, 2.43, 22.43], [6.04, 3.37, 22.55], [3.52, 0.0, 22.55], [6.25, 6.0, 22.68], [2.7, 5.97, 24.54], [2.6, 3.33, 24.69], [0.05, 0.06, 24.63], [7.16, 2.49, 24.72], [5.96, 5.94, 26.66], [6.88, 13.07, 26.96], [6.02, 3.44, 26.65], [3.87, 2.31, 26.76], [7.36, 2.82, 28.59], [0.89, 0.19, 28.93], [2.75, 3.34, 28.59], [1.49, 6.03, 29.27], [7.64, 12.87, 7.35], [7.25, 10.42, 8.23], [4.57, 6.91, 8.28], [4.85, 9.28, 7.77], [4.15, 12.61, 9.78], [1.62, 6.72, 9.8], [4.02, 10.17, 9.89], [8.76, 9.35, 10.07], [5.22, 9.39, 11.9], [5.06, 6.76, 12.03], [7.55, 10.11, 12.03], [7.64, 12.56, 12.12], [8.63, 9.18, 14.01], [4.06, 10.12, 14.13], [8.57, 6.75, 14.13], [4.26, 12.75, 14.25], [7.78, 12.75, 16.11], [7.57, 10.12, 16.23], [5.05, 6.75, 16.23], [5.11, 9.18, 16.35], [4.12, 12.56, 18.22], [8.57, 6.75, 18.34], [4.06, 10.12, 18.34], [8.77, 9.38, 18.46], [5.26, 9.38, 20.33], [5.05, 6.75, 20.45], [7.57, 10.12, 20.45], [7.64, 12.56, 20.57], [8.63, 9.18, 22.43], [4.06, 10.12, 22.55], [8.57, 6.75, 22.55], [4.26, 12.75, 22.68], [7.87, 12.68, 24.51], [7.54, 10.03, 24.69], [4.99, 6.81, 24.62], [5.04, 9.23, 24.83], [4.25, 12.6, 26.54], [8.47, 6.96, 26.62], [3.83, 10.2, 26.75], [8.57, 9.52, 27.12], [4.81, 9.86, 28.95], [4.95, 6.94, 28.98], [8.32, 9.36, 29.84], [8.2, 12.94, 29.32], [6.63, 7.18, 43.1], [8.34, 8.99, 42.54], [1.41, 5.85, 41.67], [6.53, 10.59, 41.5], [6.61, 8.04, 40.55], [6.69, 5.51, 39.74], [8.29, 10.28, 39.37], [8.4, 6.87, 38.35], [6.57, 8.89, 38.08], [6.72, 4.68, 37.22], [6.64, 7.21, 36.37], [8.33, 9.21, 36.07], [1.41, 5.82, 35.04], [6.53, 10.59, 34.71], [6.61, 8.07, 33.88], [6.73, 5.54, 32.98], [8.28, 10.25, 32.78], [8.41, 7.05, 31.73], [6.45, 8.88, 31.29], [6.75, 4.65, 30.5], [3.11, 7.18, 43.1], [4.82, 8.99, 42.54], [4.93, 5.85, 41.67], [3.02, 10.59, 41.5], [3.09, 8.04, 40.55], [3.17, 5.51, 39.74], [4.77, 10.28, 39.37], [4.88, 6.87, 38.35], [3.05, 8.89, 38.08], [3.2, 4.68, 37.22], [3.12, 7.21, 36.37], [4.82, 9.21, 36.07], [4.93, 5.82, 35.04], [3.0, 10.6, 34.72], [3.07, 8.09, 33.88], [3.12, 5.57, 33.05], [4.76, 10.27, 32.79], [4.89, 6.93, 31.89], [3.22, 8.88, 31.26], [3.29, 4.82, 30.61], [6.85, 0.43, 43.1], [1.53, 2.24, 42.54], [4.7, 12.6, 41.67], [6.76, 3.84, 41.5], [6.83, 1.3, 40.55], [2.94, 12.26, 39.74], [1.48, 3.53, 39.37], [1.59, 0.12, 38.35], [6.79, 2.14, 38.08], [2.97, 11.42, 37.22], [6.87, 0.46, 36.37], [1.52, 2.46, 36.07], [4.71, 12.57, 35.03], [6.75, 3.82, 34.7], [6.84, 1.3, 33.86], [2.91, 12.27, 32.94], [1.47, 3.52, 32.71], [1.6, 0.17, 31.8], [6.84, 2.13, 31.24], [3.0, 11.34, 30.44], [3.34, 0.43, 43.1], [5.05, 2.24, 42.54], [8.22, 12.6, 41.67], [3.24, 3.84, 41.5], [3.32, 1.3, 40.55], [6.46, 12.26, 39.74], [4.99, 3.53, 39.37], [5.11, 0.12, 38.35], [3.28, 2.14, 38.08], [6.49, 11.42, 37.22], [3.35, 0.46, 36.37], [5.04, 2.46, 36.07], [8.22, 12.58, 35.03], [3.25, 3.81, 34.7], [3.31, 1.3, 33.82], [6.48, 12.26, 32.93], [5.0, 3.51, 32.67], [5.1, 0.27, 31.78], [3.21, 2.18, 31.12], [6.47, 11.35, 30.39]], "largest_force_eV_per_A": 0.066}, "notes_on_the_results": {"warnings": ["The Fermi level has reached r²SCAN's own conduction band, whose carriers hold it back, so the barriers are less sure. The edges are read just behind the relaxed atoms.", "The joined cell has rearranged, moving an atom of Ge in CdGeAs₂ by 1.4 Å, and another search could end elsewhere.", "The crystals have begun to react or mix, and the values include that. These atoms have lost at least half of their shortest bonds to their own crystal, and are bonded to the other: 1 Ge of CdGeAs₂ (from As to Si)."]}, "run_times": ["structure search with the learned potential PET-MAD and D3 (168 atoms): 493 s on 16 vCPUs (AMD EPYC).", "r²SCAN+rVV10 potentials and edges of a bulk crystal in our DFT code (8 atoms): 8 s on 16 vCPUs (AMD EPYC).", "HSE06 band edges of a bulk crystal in our DFT code (8 atoms): 21 s on 16 vCPUs (AMD EPYC).", "r²SCAN+rVV10 relaxation of a slab in our DFT code, 7 runs (80 to 168 atoms): 94 to 927 s each on 16 vCPUs (AMD EPYC, Intel Xeon).", "r²SCAN+rVV10 single point of a slab in our DFT code, 3 runs (168 atoms): 558 to 962 s each on 60 vCPUs (Intel Xeon).", "r²SCAN+rVV10 single point of a slab in our DFT code, 4 runs (80 to 88 atoms): 72 to 421 s each on 16 vCPUs (Intel Xeon)."]}